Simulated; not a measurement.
{"material": "R-3m KSmS₂(0001) on P-3m1 MgBr₂(0001)", "family": "junctions of semiconductors and insulators", "design": {"substrate": "MgBr2", "film": "KSmS2", "fit": 1}, "method": "One abrupt interface between two stoichiometric slabs in vacuum, at 0 K, with the film strained to the substrate. Indices are on the axes of each space group's standard setting. Each crystal was relaxed beforehand in r²SCAN+rVV10 in VASP. The learned potential PET-MAD ranked its faces and endings, and with D3 chose the arrangement, and but for magnetic metals and some other magnets set the film's thinning and inner displacements and each slab's far face, which DFT holds as they are. r²SCAN+rVV10 in our DFT code (PAW, 480 eV, dipole correction) relaxed up to 6 Å on each side of the interface, and the same atoms of each slab alone, for up to three pairs of endings. The values are those of the pair with the highest work of separation less the cost of its two cuts, which is the potential's less what the bare slabs gain in DFT. Band edges are those of the unstrained bulk crystals in HSE06, plus any spin–orbit shift from r²SCAN in VASP, lined up by the atoms' potentials in each slab's middle, and followed to the interface along any field there.", "check_against_measurements": {"summary": "The valence offsets were compared with published measurements on 103 pairs, whatever face was measured, and the conduction offsets on 40, many of them derived from measured gaps. They were 0.91 and 0.93 eV off (root mean square). Half of the valence offsets were within 0.38 eV, but 19 missed by over 1 eV, and the worst by 3.9 eV. Sorted afterwards, those with a face that is said to be made neutral by a partly filled plane, or with a warning of a field, did no better than predicting no change, and those with a gap of over 6 eV were about 1.2 eV off. The work and the dipole are unchecked. About a fifth of the library was added after this comparison: most of its magnets, ordered alloys and semimetals, every crystal of over 24 atoms, and those with Pr, Nd or a noble gas.", "properties": {"valence offset": {"bar": "missed, with a mean error in a change of 0.92 eV, against a bar of 0.35 and 1.76 for predicting no change", "least_change_taken_as_resolved": "0.95 eV"}, "conduction offset": {"bar": "missed, with a mean error in a change of 0.70 eV, against a bar of 0.35 and 1.42 for predicting no change", "least_change_taken_as_resolved": "0.95 eV"}}}, "known_limit": "Where our DFT code holds a lanthanide's 4f shell in the core, it uses pslibrary's PAW files with an added f projector. That projector was set by agreement with VASP, so a repeat in VASP isn't wholly independent.", "warnings": ["The 4f electrons of Sm are held in the core, as for a trivalent atom, by pslibrary's PAW files with an added f projector that was set by agreement with VASP.", "Nothing tests how far the two crystals would react in time, or whether this interface could be grown. Other faces, endings or oxygen contents can give very different values."], "caution": "Some of these results are doubtful; see the notes after them.", "substrate": {"formula": "MgBr2", "space_group": "P-3m1", "lattice_lengths_A": [3.824, 3.824, 6.25], "face": "(0001)", "cells_in_the_ending": 1, "outer_planes_before_relaxing": "Br, Mg at 1.5 Å, Br at 3.0 Å", "on_the_relaxed_bare_face": "each element's outermost atom lies at a depth of 0.0 Å for Br and 1.5 Å for Mg", "hse06_gap_eV": 5.46, "r2scan_rvv10_gap_without_spin_orbit_coupling_eV": 5.14, "spin_orbit_coupling_included": true, "bare_ionisation_energy_eV": 7.86, "bare_electron_affinity_eV": 2.4}, "film": {"formula": "KSmS2", "space_group": "R-3m", "lattice_lengths_A": [4.114, 4.114, 21.859], "face": "(0001)", "cells_in_the_ending": 2, "outer_planes_before_relaxing": "K, S₂ at 2.1 Å", "on_the_relaxed_bare_face": "each element's outermost atom lies at a depth of 0.0 Å for K, 1.8 Å for S and 3.4 Å for Sm", "note": "The lattice lengths are the unstrained crystal's, and the bare levels the strained film's.", "hse06_gap_eV": 3.09, "r2scan_rvv10_gap_without_spin_orbit_coupling_eV": 2.55, "spin_orbit_coupling_included": true, "bare_ionisation_energy_eV": 2.23, "bare_electron_affinity_eV": -0.86}, "fit": "12 cells of KSmS₂(0001) on 13 of MgBr₂(0001), with [01-10] along [7-5-20], in 164.6 Å² and 261 atoms; the film is strained by −3.3% and −3.3% in the plane and +2.1% along its normal", "values": {"valence_offset_eV": 5.29, "conduction_offset_eV": 2.92, "work_of_separation_J_per_m2": 0.13, "shortest_distance_across_A": 3.17, "interface_dipole_eV": -0.34, "alignment": "staggered (type II), with the lower conduction edge in MgBr₂ and the higher valence edge in KSmS₂"}, "standard_errors": {"valence_offset_eV": 0.2, "conduction_offset_eV": 0.2, "interface_dipole_eV": 0.2}, "definitions": {"valence_offset_eV": "The film's valence edge less the substrate's.", "conduction_offset_eV": "The film's conduction edge less the substrate's.", "work_of_separation_J_per_m2": "The energy to part the interface into two relaxed slabs, with the film still strained.", "shortest_distance_across_A": "The shortest distance between an atom of the substrate and one of the film.", "interface_dipole_eV": "How far joining raises the film's levels against the substrate's, from where a common vacuum level puts them.", "standard_errors": "Rough allowances for tied endings, a field in a slab, charge in r²SCAN's bands or a semimetal's gap on the k-mesh. They aren't statistical, and leave out the method's own error."}, "search": ["the learned potential PET-MAD, with D3's dispersion, relaxed 32 placings, and has a work of separation of 0.41 J/m² for this one", "MgBr₂ ends, before relaxing and in one cell of its face, in Br, Mg at 1.5 Å, Br at 3.0 Å", "KSmS₂(0001) is made neutral by a partly filled outer plane, and ends, before relaxing and in 2 cells of its face, in K, S₂ at 2.1 Å", "the potential has no spin, and was given Y in place of Sm"], "other_endings": [], "bonding": "shortest distance across 3.17 Å (K–Br, the film's atom first); contacts within 1.17 times their covalent radii and 0.7 Å of both atoms' shortest: K–Br 6.1 per nm² at 3.17–3.72 Å", "structure": {"cell_A": [[-3.824, 13.245, 0.0], [-9.559, -9.934, 0.0], [0.0, 0.0, 53.76]], "symbols": "Br Mg Br Br Mg Br Br Mg Br Br Mg Br Br Mg Br Br Mg Br Br Mg Br Br Mg Br Br Mg Br Br Mg Br Br Mg Br Br Mg Br Br Mg Br Br Mg Br Br Mg Br Br Mg Br Br Mg Br Br Mg Br Br Mg Br Br Mg Br Br Mg Br Br Mg Br Br Mg Br Br Mg Br Br Mg Br Br Mg Br Br Mg Br Br Mg Br Br Mg Br Br Mg Br Br Mg Br Br Mg Br Br Mg Br Br Mg Br Br Mg Br Br Mg Br Br Mg Br Br Mg Br Br Mg Br K S S Sm Sm S S K K S S Sm Sm S S K K S S Sm Sm S S K K S S Sm Sm S S K K S S Sm Sm S S K K S S Sm Sm S S K K S S Sm Sm S S K K S S Sm Sm S S K K S S Sm Sm S S K K S S Sm Sm S S K K S S Sm Sm S S K K S S Sm Sm S S K K S S Sm Sm S S K K S S Sm Sm S S K K S S Sm Sm S S K K S S Sm Sm S S K K S S Sm Sm S S K K S S Sm Sm S S K", "substrate_atoms": 117, "positions_from_the_learned_potential_A": [[-5.73, -5.52, 6.99], [-7.65, -6.62, 8.49], [-7.64, -4.41, 9.99], [-5.74, -5.52, 13.25], [-7.65, -6.62, 14.74], [-7.65, -4.42, 16.24], [-5.74, -5.51, 19.47], [-7.63, -6.61, 20.93], [-7.68, -4.4, 22.46], [-7.65, -2.21, 6.99], [-9.56, -3.31, 8.49], [-9.56, -1.1, 9.99], [-7.65, -2.21, 13.25], [-9.56, -3.31, 14.74], [-9.56, -1.1, 16.24], [-7.63, -2.26, 19.39], [-9.57, -3.34, 20.81], [-9.58, -1.1, 22.29], [-9.56, 1.1, 6.99], [-11.47, 0.0, 8.49], [-11.47, 2.21, 9.99], [-9.56, 1.1, 13.25], [-11.47, -0.0, 14.74], [-11.47, 2.21, 16.24], [-9.58, 1.11, 19.38], [-11.51, 0.04, 20.85], [-11.44, 2.22, 22.45], [-3.82, -2.21, 6.99], [-5.74, -3.31, 8.49], [-5.73, -1.1, 9.99], [-3.82, -2.21, 13.25], [-5.74, -3.31, 14.74], [-5.74, -1.1, 16.24], [-3.82, -2.21, 19.47], [-5.75, -3.29, 20.93], [-5.78, -1.1, 22.44], [-5.73, 1.1, 6.99], [-7.65, 0.0, 8.49], [-7.64, 2.21, 9.99], [-5.74, 1.1, 13.25], [-7.65, -0.0, 14.74], [-7.65, 2.21, 16.24], [-5.69, 1.1, 19.38], [-7.63, -0.03, 20.75], [-7.61, 2.16, 22.3], [-7.65, 4.42, 6.99], [-9.56, 3.31, 8.49], [-9.56, 5.52, 9.99], [-7.65, 4.42, 13.25], [-9.56, 3.31, 14.74], [-9.56, 5.52, 16.24], [-7.64, 4.41, 19.41], [-9.57, 3.31, 20.85], [-9.52, 5.49, 22.46], [-1.91, 1.1, 6.99], [-3.82, 0.0, 8.49], [-3.82, 2.21, 9.99], [-1.91, 1.1, 13.25], [-3.82, -0.0, 14.74], [-3.82, 2.21, 16.24], [-1.9, 1.09, 19.47], [-3.85, 0.01, 20.91], [-3.83, 2.21, 22.46], [-3.82, 4.42, 6.99], [-5.74, 3.31, 8.49], [-5.73, 5.52, 9.99], [-3.82, 4.42, 13.25], [-5.74, 3.31, 14.74], [-5.74, 5.52, 16.24], [-3.8, 4.43, 19.42], [-5.7, 3.31, 20.83], [-5.72, 5.5, 22.41], [-5.73, 7.73, 6.99], [-7.65, 6.63, 8.49], [-7.64, 8.83, 9.99], [-5.74, 7.73, 13.25], [-7.65, 6.62, 14.74], [-7.65, 8.83, 16.24], [-5.75, 7.72, 19.42], [-7.64, 6.6, 20.87], [-7.63, 8.82, 22.46], [-11.47, 4.42, 6.99], [-9.56, -9.93, 8.49], [-9.56, -7.73, 9.99], [-11.47, 4.42, 13.25], [0.0, 0.0, 14.74], [-9.56, -7.73, 16.24], [-11.47, 4.45, 19.44], [-13.34, 3.32, 20.9], [-9.54, -7.71, 22.48], [-9.56, -5.52, 6.99], [-1.91, 3.31, 8.49], [-1.91, 5.52, 9.99], [-9.56, -5.52, 13.25], [-1.91, 3.31, 14.74], [-1.91, 5.52, 16.24], [-9.55, -5.56, 19.44], [-1.93, 3.3, 20.9], [-1.92, 5.54, 22.41], [-11.47, -2.21, 6.99], [-3.82, 6.63, 8.49], [-3.82, 8.83, 9.99], [-11.47, -2.21, 13.25], [-3.82, 6.62, 14.74], [-3.82, 8.83, 16.24], [-11.49, -2.2, 19.4], [-3.83, 6.66, 20.88], [-3.83, 8.85, 22.44], [-3.82, 11.04, 6.99], [-5.74, 9.94, 8.49], [-1.91, -1.1, 9.99], [-3.82, 11.04, 13.25], [-5.74, 9.93, 14.74], [-1.91, -1.1, 16.24], [-3.84, 11.07, 19.42], [-5.72, 9.92, 20.87], [-1.9, -1.1, 22.44], [-7.18, 6.52, 46.77], [-5.57, 8.18, 44.91], [-9.38, 7.07, 44.88], [-4.9, 5.96, 43.42], [-7.81, 8.73, 43.37], [-11.0, 5.42, 41.89], [-7.14, 6.51, 41.89], [-5.56, 8.17, 39.74], [-9.39, 7.07, 39.74], [-4.93, 5.97, 37.59], [-7.79, 8.72, 37.59], [-3.33, 7.62, 36.03], [-7.16, 6.52, 36.03], [-9.39, 7.07, 34.46], [-6.52, 4.31, 34.46], [-4.93, 5.97, 32.31], [-7.79, 8.73, 32.31], [-3.31, 7.6, 30.21], [-7.16, 6.52, 30.23], [-9.4, 7.08, 28.69], [-5.54, 8.16, 28.7], [-8.76, 4.89, 27.23], [-4.96, 5.97, 27.2], [-7.25, 6.55, 25.24], [-10.05, -5.07, 46.77], [-8.44, -3.41, 44.91], [-2.69, 5.41, 44.88], [-7.77, -5.63, 43.42], [-10.68, -2.86, 43.37], [-4.3, 3.76, 41.89], [-10.01, -5.08, 41.89], [-8.43, -3.42, 39.74], [-2.69, 5.41, 39.74], [-7.79, -5.62, 37.59], [-10.66, -2.86, 37.59], [-6.2, -3.97, 36.03], [-10.02, -5.07, 36.03], [-2.7, 5.41, 34.46], [-9.39, -7.28, 34.46], [-7.79, -5.62, 32.31], [-10.66, -2.86, 32.31], [-6.18, -3.97, 30.25], [-10.05, -5.07, 30.21], [-2.71, 5.41, 28.61], [-8.41, -3.43, 28.72], [-2.04, 3.2, 27.15], [-7.77, -5.62, 27.24], [-9.9, -5.11, 25.23], [-8.14, 2.66, 46.77], [-6.53, 4.31, 44.91], [-10.34, 3.2, 44.88], [-5.86, 2.1, 43.42], [-8.76, 4.87, 43.37], [-11.95, 1.55, 41.89], [-8.1, 2.65, 41.89], [-6.52, 4.31, 39.74], [-10.34, 3.21, 39.74], [-5.88, 2.1, 37.59], [-8.75, 4.86, 37.59], [-4.29, 3.76, 36.03], [-8.11, 2.65, 36.03], [-10.34, 3.21, 34.46], [-7.47, 0.45, 34.46], [-5.88, 2.1, 32.31], [-8.75, 4.86, 32.31], [-4.27, 3.75, 30.2], [-8.13, 2.66, 30.22], [-10.38, 3.21, 28.66], [-6.5, 4.3, 28.69], [-9.71, 0.99, 27.21], [-5.91, 2.1, 27.19], [-8.22, 2.72, 25.33], [-1.45, 1.0, 46.77], [-9.39, -7.28, 44.91], [-3.65, 1.55, 44.88], [-12.55, 3.75, 43.42], [-2.07, 3.21, 43.37], [-5.26, -0.1, 41.89], [-1.41, 0.99, 41.89], [-9.39, -7.28, 39.74], [-3.65, 1.55, 39.74], [-12.57, 3.76, 37.59], [-2.06, 3.21, 37.59], [-10.98, 5.41, 36.03], [-1.42, 1.0, 36.03], [-3.65, 1.55, 34.46], [-4.61, 12.04, 34.46], [-12.57, 3.76, 32.31], [-2.06, 3.21, 32.31], [-10.98, 5.41, 30.23], [-1.44, 1.01, 30.2], [-3.67, 1.56, 28.62], [-9.37, -7.29, 28.68], [-3.01, -0.68, 27.19], [-12.58, 3.76, 27.19], [-1.48, 0.97, 25.22], [-9.1, -1.2, 46.77], [-7.48, 0.45, 44.91], [-11.29, -0.66, 44.88], [-6.82, -1.77, 43.42], [-9.72, 1.0, 43.37], [-3.35, 7.63, 41.89], [-9.05, -1.21, 41.89], [-7.47, 0.45, 39.74], [-11.3, -0.66, 39.74], [-6.84, -1.76, 37.59], [-9.7, 1.0, 37.59], [-5.24, -0.11, 36.03], [-9.07, -1.21, 36.03], [-11.3, -0.66, 34.46], [-8.43, -3.42, 34.46], [-6.84, -1.76, 32.31], [-9.7, 1.0, 32.31], [-5.22, -0.09, 30.22], [-9.08, -1.2, 30.23], [-11.32, -0.67, 28.65], [-7.45, 0.45, 28.71], [-10.63, -2.88, 27.17], [-6.81, -1.77, 27.27], [-8.93, -1.23, 25.34], [-6.23, 10.39, 46.77], [-4.61, 12.04, 44.91], [-4.6, -2.31, 44.88], [-3.95, 9.82, 43.42], [-3.03, -0.65, 43.37], [-6.22, -3.96, 41.89], [-6.18, 10.38, 41.89], [-4.61, 12.04, 39.74], [-4.61, -2.31, 39.74], [-3.97, 9.83, 37.59], [-3.01, -0.66, 37.59], [-11.94, 1.55, 36.03], [-6.2, 10.38, 36.03], [-4.61, -2.31, 34.46], [-5.56, 8.17, 34.46], [-3.97, 9.83, 32.31], [-3.01, -0.66, 32.31], [-11.93, 1.54, 30.22], [-6.2, 10.38, 30.23], [-4.61, -2.31, 28.68], [-4.59, 12.03, 28.68], [-7.79, 8.73, 27.22], [-3.97, 9.82, 27.23], [-6.16, 10.32, 25.24]], "relaxed_positions_A": [[-5.73, -5.52, 6.99], [-7.65, -6.62, 8.49], [-7.64, -4.41, 9.99], [-5.74, -5.52, 13.25], [-7.65, -6.62, 14.74], [-7.65, -4.42, 16.24], [-5.73, -5.5, 19.49], [-7.62, -6.6, 21.0], [-7.67, -4.39, 22.48], [-7.65, -2.21, 6.99], [-9.56, -3.31, 8.49], [-9.56, -1.1, 9.99], [-7.65, -2.21, 13.25], [-9.56, -3.31, 14.74], [-9.56, -1.1, 16.24], [-7.63, -2.25, 19.4], [-9.57, -3.34, 20.88], [-9.57, -1.1, 22.3], [-9.56, 1.1, 6.99], [-11.47, 0.0, 8.49], [-11.47, 2.21, 9.99], [-9.56, 1.1, 13.25], [-11.47, 0.0, 14.74], [-11.47, 2.21, 16.24], [-9.58, 1.11, 19.39], [-11.51, 0.03, 20.91], [-11.46, 2.21, 22.45], [-3.82, -2.21, 6.99], [-5.74, -3.31, 8.49], [-5.73, -1.1, 9.99], [-3.82, -2.21, 13.25], [-5.74, -3.31, 14.74], [-5.74, -1.1, 16.24], [-3.82, -2.21, 19.49], [-5.74, -3.29, 21.0], [-5.77, -1.08, 22.46], [-5.73, 1.1, 6.99], [-7.65, 0.0, 8.49], [-7.64, 2.21, 9.99], [-5.74, 1.1, 13.25], [-7.65, 0.0, 14.74], [-7.65, 2.21, 16.24], [-5.7, 1.1, 19.39], [-7.62, -0.03, 20.82], [-7.63, 2.17, 22.32], [-7.65, 4.42, 6.99], [-9.56, 3.31, 8.49], [-9.56, 5.52, 9.99], [-7.65, 4.42, 13.25], [-9.56, 3.31, 14.74], [-9.56, 5.52, 16.24], [-7.65, 4.42, 19.42], [-9.58, 3.31, 20.91], [-9.54, 5.5, 22.48], [-1.91, 1.1, 6.99], [-3.82, 0.0, 8.49], [-3.82, 2.21, 9.99], [-1.91, 1.1, 13.25], [-3.82, 0.0, 14.74], [-3.82, 2.21, 16.24], [-1.9, 1.1, 19.48], [-3.85, 0.02, 20.98], [-3.83, 2.22, 22.47], [-3.82, 4.42, 6.99], [-5.74, 3.31, 8.49], [-5.73, 5.52, 9.99], [-3.82, 4.42, 13.25], [-5.74, 3.31, 14.74], [-5.74, 5.52, 16.24], [-3.81, 4.43, 19.43], [-5.7, 3.31, 20.89], [-5.72, 5.5, 22.43], [-5.73, 7.73, 6.99], [-7.65, 6.63, 8.49], [-7.64, 8.83, 9.99], [-5.74, 7.73, 13.25], [-7.65, 6.62, 14.74], [-7.65, 8.83, 16.24], [-5.75, 7.73, 19.44], [-7.65, 6.6, 20.94], [-7.64, 8.82, 22.48], [-11.47, 4.42, 6.99], [-9.56, -9.93, 8.49], [-9.56, -7.73, 9.99], [-11.47, 4.42, 13.25], [0.0, 0.0, 14.74], [-9.56, -7.73, 16.24], [-11.48, 4.45, 19.46], [-13.35, 3.32, 20.96], [-9.55, -7.7, 22.48], [-9.56, -5.52, 6.99], [-1.91, 3.31, 8.49], [-1.91, 5.52, 9.99], [-9.56, -5.52, 13.25], [-1.91, 3.31, 14.74], [-1.91, 5.52, 16.24], [-9.55, -5.55, 19.45], [-1.93, 3.31, 20.96], [-1.92, 5.54, 22.42], [-11.47, -2.21, 6.99], [-3.82, 6.63, 8.49], [-3.82, 8.83, 9.99], [-11.47, -2.21, 13.25], [-3.82, 6.62, 14.74], [-3.82, 8.83, 16.24], [-11.49, -2.2, 19.41], [-3.83, 6.66, 20.94], [-3.83, 8.84, 22.45], [-3.82, 11.04, 6.99], [-5.74, 9.94, 8.49], [-1.91, -1.1, 9.99], [-3.82, 11.04, 13.25], [-5.74, 9.93, 14.74], [-1.91, -1.1, 16.24], [-3.85, 11.06, 19.43], [-5.72, 9.92, 20.94], [-1.9, -1.09, 22.46], [-7.18, 6.52, 46.92], [-5.57, 8.17, 45.06], [-9.38, 7.06, 45.03], [-4.9, 5.96, 43.57], [-7.81, 8.73, 43.53], [-11.0, 5.42, 42.04], [-7.14, 6.51, 42.04], [-5.56, 8.17, 39.9], [-9.39, 7.07, 39.9], [-4.93, 5.96, 37.74], [-7.79, 8.72, 37.74], [-3.33, 7.62, 36.18], [-7.16, 6.51, 36.18], [-9.39, 7.07, 34.61], [-6.52, 4.31, 34.61], [-4.93, 5.96, 32.46], [-7.79, 8.72, 32.46], [-3.32, 7.6, 30.3], [-7.16, 6.52, 30.32], [-9.4, 7.08, 28.76], [-5.54, 8.16, 28.74], [-8.77, 4.88, 27.19], [-4.94, 5.97, 27.15], [-7.21, 6.53, 25.34], [-10.05, -5.07, 46.92], [-8.44, -3.42, 45.06], [-2.69, 5.41, 45.03], [-7.77, -5.63, 43.57], [-10.68, -2.86, 43.53], [-4.3, 3.76, 42.04], [-10.01, -5.08, 42.04], [-8.43, -3.42, 39.9], [-2.69, 5.41, 39.9], [-7.79, -5.63, 37.74], [-10.66, -2.87, 37.74], [-6.2, -3.97, 36.18], [-10.02, -5.08, 36.18], [-2.7, 5.41, 34.61], [-9.39, -7.28, 34.61], [-7.79, -5.63, 32.46], [-10.66, -2.87, 32.46], [-6.19, -3.97, 30.33], [-10.05, -5.08, 30.3], [-2.72, 5.41, 28.69], [-8.41, -3.43, 28.76], [-2.06, 3.2, 27.12], [-7.77, -5.62, 27.18], [-9.94, -5.1, 25.33], [-8.14, 2.66, 46.92], [-6.53, 4.31, 45.06], [-10.34, 3.2, 45.03], [-5.86, 2.1, 43.57], [-8.76, 4.87, 43.53], [-11.95, 1.55, 42.04], [-8.1, 2.65, 42.04], [-6.52, 4.31, 39.9], [-10.34, 3.2, 39.9], [-5.88, 2.1, 37.74], [-8.75, 4.86, 37.74], [-4.29, 3.75, 36.18], [-8.11, 2.65, 36.18], [-10.34, 3.2, 34.61], [-7.47, 0.44, 34.61], [-5.88, 2.1, 32.46], [-8.75, 4.86, 32.46], [-4.27, 3.75, 30.29], [-8.13, 2.66, 30.31], [-10.37, 3.21, 28.74], [-6.5, 4.31, 28.74], [-9.71, 1.0, 27.18], [-5.89, 2.1, 27.16], [-8.16, 2.7, 25.41], [-1.45, 1.0, 46.92], [-9.39, -7.28, 45.06], [-3.65, 1.55, 45.03], [-12.55, 3.75, 43.57], [-2.07, 3.21, 43.53], [-5.26, -0.1, 42.04], [-1.41, 0.99, 42.04], [-9.39, -7.28, 39.9], [-3.65, 1.55, 39.9], [-12.57, 3.76, 37.74], [-2.06, 3.2, 37.74], [-10.98, 5.41, 36.18], [-1.42, 1.0, 36.18], [-3.65, 1.55, 34.61], [-4.61, 12.03, 34.61], [-12.57, 3.76, 32.46], [-2.06, 3.2, 32.46], [-10.98, 5.41, 30.32], [-1.44, 1.0, 30.29], [-3.67, 1.55, 28.7], [-9.37, -7.29, 28.73], [-3.02, -0.67, 27.15], [-12.57, 3.75, 27.15], [-1.43, 0.97, 25.32], [-9.1, -1.21, 46.92], [-7.48, 0.45, 45.06], [-11.29, -0.66, 45.03], [-6.82, -1.77, 43.57], [-9.72, 1.0, 43.53], [-3.35, 7.62, 42.04], [-9.05, -1.22, 42.04], [-7.47, 0.44, 39.9], [-11.3, -0.66, 39.9], [-6.84, -1.76, 37.74], [-9.7, 1.0, 37.74], [-5.24, -0.11, 36.18], [-9.07, -1.21, 36.18], [-11.3, -0.66, 34.61], [-8.43, -3.42, 34.61], [-6.84, -1.76, 32.46], [-9.7, 1.0, 32.46], [-5.22, -0.1, 30.31], [-9.08, -1.21, 30.31], [-11.32, -0.66, 28.72], [-7.45, 0.44, 28.76], [-10.65, -2.87, 27.14], [-6.81, -1.77, 27.21], [-8.98, -1.21, 25.42], [-6.23, 10.38, 46.92], [-4.61, 12.04, 45.06], [-4.6, -2.32, 45.03], [-3.95, 9.82, 43.57], [-3.03, -0.65, 43.53], [-6.22, -3.97, 42.04], [-6.18, 10.37, 42.04], [-4.61, 12.03, 39.9], [-4.61, -2.32, 39.9], [-3.97, 9.83, 37.74], [-3.01, -0.66, 37.74], [-11.93, 1.55, 36.18], [-6.2, 10.38, 36.18], [-4.61, -2.32, 34.61], [-5.56, 8.17, 34.61], [-3.97, 9.83, 32.46], [-3.01, -0.66, 32.46], [-11.93, 1.54, 30.31], [-6.2, 10.38, 30.31], [-4.61, -2.31, 28.75], [-4.59, 12.03, 28.74], [-7.8, 8.73, 27.17], [-3.96, 9.82, 27.17], [-6.18, 10.34, 25.34]], "largest_force_eV_per_A": 0.018}, "notes_on_the_results": {"warnings": ["In the slab of KSmS₂, the elements' potentials have shifted from the bulk's by amounts that differ by 0.34 eV, and their mean places its edges.", "KSmS₂'s bare levels, and so the dipole, are those of its partly filled plane, and may be far from a real surface's. So may the line-up, where the crystals hardly bond.", "In r²SCAN's narrower gaps the two crystals' bands overlap, so charge that passes between them may make the offsets too small."]}, "run_times": ["structure search with the learned potential PET-MAD and D3 (261 atoms): 248 s on 16 vCPUs (AMD EPYC).", "r²SCAN+rVV10 potentials and edges of a bulk crystal in our DFT code, 2 runs (3 to 4 atoms): 4 to 5 s each on 16 vCPUs (AMD EPYC).", "HSE06 band edges of a bulk crystal in our DFT code (3 atoms): 5 s on 16 vCPUs (AMD EPYC).", "HSE06 band edges of a bulk crystal in our DFT code (4 atoms): 26 s on 16 vCPUs (Intel Xeon).", "r²SCAN+rVV10 relaxation of a slab in our DFT code, 3 runs (117 to 261 atoms): 59 to 2,685 s each on 16 vCPUs (AMD EPYC, Intel Xeon).", "r²SCAN+rVV10 single point of a slab in our DFT code, 3 runs (117 to 261 atoms): 68 to 956 s each on 16 vCPUs (AMD EPYC, Intel Xeon).", "r²SCAN+rVV10 relaxation of a slab in our DFT code, with no result as it stopped with an error: 1,044 s on 16 vCPUs (AMD EPYC)."]}